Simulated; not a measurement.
{"formula": "Na4AgTeO6", "space_group": "C2/c", "property": "Bader charges", "method": {"name": "r²SCAN, with Bader's analysis of the density", "program": "our DFT code", "known_error": "In our tests on over 100 crystals, our DFT code's and VASP's mean charges of an element differed by 0.01 e in the median, and by about 0.3 e at most, in perchlorates, where our DFT code's match a calculation with all the electrons."}, "notes": ["Sites are numbered by element in the order of the structure's list, and are given only where an element's atoms differ by 0.05 e or more.", "A Bader charge is not an oxidation state: in a salt it's usually smaller, and in an alloy it also counts how the atoms share the space.", "Our own script averages the atoms' charges, and gives any maximum of the density on a bond between two like atoms of a non-metal or metalloid to those atoms.", "The values leave out spin–orbit coupling.", "The remaining notes are on the crystal's structure and ground state.", "r²SCAN can choose the wrong magnetic order, or give one to a crystal that really has none."], "caution": "The crystal's structure or ground state is in some doubt; see the notes after the results.", "structure": {"cell": {"a": 5.664, "b": 10.002, "c": 10.751, "beta": 102.92}, "sites": [["Na", "4e", 0, 0.2331, 0.25], ["Na", "4e", 0, 0.5731, 0.25], ["Na", "8f", 0.2458, 0.4157, 0.4987], ["Ag", "4c", 0.25, 0.25, 0], ["Te", "4e", 0, 0.9075, 0.25], ["O", "8f", 0.0912, 0.2344, 0.6392], ["O", "8f", 0.1062, 0.0398, 0.1489], ["O", "8f", 0.1744, 0.3975, 0.1351]], "relaxed_in": "r²SCAN", "starting_structure": "a guess, made by putting other elements into another crystal's structure, and relaxing or resizing it with learned potentials"}, "values": {"mean_charges_e": {"Na": 0.87, "Ag": 0.89, "Te": 3.31, "O": -1.28}, "charges_of_unlike_sites_e": {"O1": -1.25, "O2": -1.35, "O3": -1.25}, "mean_basin_volumes_Å3": {"Na": 8.0, "Ag": 17.4, "Te": 8.8, "O": 15.0}}, "ground_state": {"method": "r²SCAN", "program": "our DFT code", "energy_above_hull_meV_per_atom": 0, "magnetic_order": "ferromagnetic", "kind_of_order_is_decided_in_this_method": false}, "notes_on_the_results": {"notes": ["The remaining notes are on the crystal's structure and ground state.", "The magnetic order is undecided, since the lowest states are too close to rank with confidence.", "The gap depends on the order: in r²SCAN and on the same k-points, another state, with opposed spins and no net moment, has a gap that is 0.05 eV wider.", "Without a U, the gap in r²SCAN of a compound with moments on an open d shell can be several times too narrow."]}, "run_times": {"this_property": ["Our DFT code, r²SCAN single point with Bader charges (24 atoms, 144 k-points, spin-polarised): 59 s on 16 vCPUs (Intel Xeon)."]}}